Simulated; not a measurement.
{"subject": "Diffusion of Ni along the Σ3 (111)[1-10] symmetric tilt boundary of W (bcc)", "series": ["Solutes and the host's own atoms diffusing along the Σ3 (111)[1-10] symmetric tilt boundary of W (bcc), in which the moving element changes", "Diffusion of Ni along grain boundaries of W (bcc), in which the boundary changes", "Diffusion of Ni along the Σ3 (111)[1-10] symmetric tilt boundary of metals, in which the host changes"], "method": "Plane-wave PAW r²SCAN, at a cutoff of 480 eV, with no spin–orbit coupling, zero-point energy, tunnelling or entropy. The periodic cell has 120 sites and one defect, 9.0 Å from its images. Its size is fixed, as are the atoms at its second boundary, 14.1 Å away. The perfect crystal's cell has 128 sites, and meshes that are about as dense. A learned potential proposed the defect's forms and the hops between them, some of several atoms at once, within about 4.5 Å of the boundary. An optimiser of ours then relaxed on r²SCAN's forces the forms that might be lowest, and the forms and saddles of the lowest routes, aiming at 0.03 eV/Å, on 6 k-points and with a Gaussian smearing of 0.25 eV. Each relaxed hop was traced from end to end, in steps that move no atom by more than about 1 Å, so a short one may have no points but its ends and its top. No frequencies were calculated. Each energy is a single point on 30 k-points, with a search for lower electronic states, extrapolated from a smearing of 0.15 eV. There the program solves a few k-points and interpolates to the rest, and the search's trials take a coarser mesh. The other methods are such single points on r²SCAN's deciding structures, on 30 k-points, scaled to their own volume of W: PBEsol (360 eV, lengths × 0.9952) and RPBE (360 eV, lengths × 1.0091). Lengths, charges and moments are r²SCAN's. A route is a chain of hops that carries Ni on without end, at least partly along the named direction, and its migration barrier is its highest point over that defect's lowest form. A guest and its vacancy or extra atom travel together, within about half the cell's width, so routes on which they part are left out. Each activation energy counts from the lowest state in its own cell, so where the boundary binds the mover it can have a higher one than the crystal and still carry more. An activation energy adds the cost of forming that defect from the lowest state of Ni in the same cell, with the host's atoms taken from or given to the perfect crystal.", "known_errors": "In random cases without a gap, a second search, twice as hard and on another potential, changed the easiest direction's value by 0.03 eV on average (2% of the mean value), and by over 0.1 eV in 4 of 32, and the other direction's by 0.02 eV on average (1% of the mean value), and by over 0.1 eV in 3 of 32. In tests, mostly of metals' grain boundaries, a new search in a cell of about twice the area changed the easiest direction's value by 0.15 eV on average (8% of the mean value), and by over 0.1 eV in 7 of 12, and the other direction's by 0.13 eV on average (6% of the mean value), and by over 0.1 eV in 3 of 11. One ordered boundary or interface at 0 K isn't a real one, which is more disordered and has many routes.", "lab_check": "This sort missed its lab check, of activation energies in metals. Differences between guests in one metal were off by 0.41 eV, or 148% of their measured size. Differences between metals' self-diffusion were off by 0.50 eV, or 54% of their measured size. Most guests' measurements are of the triple product, which includes segregation, and were compared with the route's top over the guest in the perfect crystal. The median of three of our higher-energy boundaries stood for a polycrystal. Each was taken in its easiest direction, though a real polycrystal needs the harder ones too.", "clean_boundary": {"method": "r²SCAN", "crystal": "bcc", "sigma": 3, "disorientation_deg": 60.0, "energy_J_m2": 2.584, "excess_volume_A": 0.36, "work_of_separation_J_m2": 5.09, "roomiest_hole_radius_A": 2.16, "roomiest_hole_radius_in_the_bulk_A": 1.77, "repeat_in_coincidence_cells": 1, "found_by": "A search of 3,312 trials on interatomic potentials, ranked by the learned PET-MAD, varied the grains' slide, the boundary's number of atoms and its repeat, at the crystal's composition. r²SCAN relaxed the lowest candidates, and this is the lowest of those that ended soundly, or the simplest that ties with it. Another form lies within 3% of its energy."}, "in_the_perfect_crystal": [{"defect": "Ni on a site", "searched": {"PET-MAD": {"starts": 5, "forms": 1}, "r²SCAN": {"forms": 1}}, "forms": [{"form": "A", "Ni": {"neighbours_A": {"W": [2.73, 2.73, 2.74, 2.74, 2.74, 2.74, 2.74, 2.74, 3.13, 3.13, 3.13, 3.13, 3.13, 3.13]}, "next_atom_beyond_those_A": 4.47, "Voronoi_volume_A3": 15.7, "from_the_nearest_W_site_A": 0.0, "Bader_charge_e": -0.32, "moment_muB": 0.0}, "over_the_lowest_form_eV": {"r²SCAN": 0.0}}], "lowest_form_over_the_lowest_state_of_Ni_here_eV": {"r²SCAN": 0.0, "PBEsol": 0.0, "RPBE": 0.0}}, {"defect": "Ni in place of W, with one W vacancy", "searched": {"PET-MAD": {"starts": 25, "forms": 5, "paths": 15}, "r²SCAN": {"forms": 2, "paths": 2}}, "forms": [{"form": "A", "Ni": {"neighbours_A": {"W": [2.72, 2.72, 2.72, 2.73, 2.73, 2.73, 2.77, 3.08, 3.08, 3.08, 3.16, 3.16, 3.16]}, "next_atom_beyond_those_A": 4.41, "Voronoi_volume_A3": 17.1, "from_the_nearest_W_site_A": 0.04, "Bader_charge_e": -0.33, "moment_muB": 0.0}, "emptiest_W_site_before_it_was_emptied": {"neighbours_A": {"W": [2.74, 2.74, 2.74, 2.74, 2.74, 2.74, 2.74, 2.74, 3.17, 3.17, 3.17, 3.17, 3.17, 3.17]}, "next_atom_beyond_those_A": 4.48, "Voronoi_volume_A3": 15.9}, "nearest_atom_to_that_site_now_A": 2.68, "Ni_to_that_A": 2.7, "over_the_lowest_form_eV": {"r²SCAN": 0.0}}, {"form": "B", "Ni": {"neighbours_A": {"W": [2.67, 2.67, 2.68, 2.68, 2.77, 2.77, 2.78, 2.78, 3.11, 3.12, 3.13, 3.14, 3.22]}, "next_atom_beyond_those_A": 4.39, "Voronoi_volume_A3": 15.8, "from_the_nearest_W_site_A": 0.07, "Bader_charge_e": -0.43, "moment_muB": 0.0}, "emptiest_W_site_before_it_was_emptied": {"neighbours_A": {"W": [2.74, 2.74, 2.74, 2.74, 2.74, 2.74, 2.74, 2.74, 3.17, 3.17, 3.17, 3.17, 3.17, 3.17]}, "next_atom_beyond_those_A": 4.48, "Voronoi_volume_A3": 15.9}, "nearest_atom_to_that_site_now_A": 2.7, "Ni_to_that_A": 3.1, "over_the_lowest_form_eV": {"r²SCAN": 0.36}}], "lowest_form_over_the_lowest_state_of_Ni_here_eV": {"r²SCAN": 3.32, "PBEsol": 3.19, "RPBE": 2.97}, "main_hops": [{"hop": 1, "between_forms": ["A", "A"], "atoms_that_move_A": [["Ni", 2.66]], "Ni_at_the_top": {"neighbours_A": {"W": [2.62, 2.62, 2.63, 2.63, 2.63, 2.63]}, "next_atom_beyond_those_A": 3.39, "Voronoi_volume_A3": 18.9, "Bader_charge_e": -0.23, "moment_muB": 0.72}, "top_over_its_two_ends_eV": {"r²SCAN": [0.78, 0.78]}, "top_over_the_lowest_form_eV": {"r²SCAN": 0.78}}, {"hop": 2, "between_forms": ["A", "B"], "atoms_that_move_A": [["W", 2.64]], "W_at_the_top": {"neighbours_A": {"Ni": [2.59], "W": [2.61, 2.61, 2.73, 2.73, 2.75]}, "next_atom_beyond_those_A": 3.12, "Voronoi_volume_A3": 19.2, "Bader_charge_e": 0.17, "moment_muB": 0.0}, "top_over_its_two_ends_eV": {"r²SCAN": [1.75, 1.39]}, "top_over_the_lowest_form_eV": {"r²SCAN": 1.75}}], "lowest_route_in_any_direction": {"hops_in_a_repeat": 5, "repeat_A": 2.74, "highest_hop": 2, "migration_barrier_eV": {"r²SCAN": 1.75, "PBEsol": 1.58, "RPBE": 1.56}}}, {"defect": "Ni as an interstitial, or on a site beside an interstitial W atom", "searched": {"PET-MAD": {"starts": 34, "forms": 1, "paths": 42}, "r²SCAN": {"forms": 1, "paths": 2}}, "forms": [{"form": "A", "Ni": {"neighbours_A": {"W": [2.16, 2.16, 2.16, 2.16]}, "next_atom_beyond_those_A": 2.83, "Voronoi_volume_A3": 12.1, "from_the_nearest_W_site_A": 1.77, "Bader_charge_e": -0.89, "moment_muB": 0.0}, "over_the_lowest_form_eV": {"r²SCAN": 0.0}}], "lowest_form_over_the_lowest_state_of_Ni_here_eV": {"r²SCAN": 5.7, "PBEsol": 5.69, "RPBE": 5.55}, "main_hops": [{"hop": 1, "between_forms": ["A", "A"], "atoms_that_move_A": [["Ni", 1.12]], "Ni_at_the_top": {"neighbours_A": {"W": [2.09, 2.16, 2.16, 2.44, 2.46]}, "next_atom_beyond_those_A": 2.97, "Voronoi_volume_A3": 12.5, "Bader_charge_e": -0.82, "moment_muB": 0.0}, "top_over_its_two_ends_eV": {"r²SCAN": [0.11, 0.11]}, "top_over_the_lowest_form_eV": {"r²SCAN": 0.11}}], "lowest_route_in_any_direction": {"hops_in_a_repeat": 4, "repeat_A": 3.17, "highest_hop": 1, "migration_barrier_eV": {"r²SCAN": 0.11, "PBEsol": 0.1, "RPBE": 0.09}}}], "at_the_boundary": [{"defect": "Ni on a site", "searched": {"PET-MAD": {"starts": 21, "forms": 5}, "r²SCAN": {"forms": 1}}, "forms": [{"form": "A", "Ni": {"height_A": 1.41, "neighbours_A": {"W": [2.42, 2.46, 2.59, 2.59, 2.59, 2.92, 2.92, 2.93, 2.94, 2.94, 2.94]}, "next_atom_beyond_those_A": 4.19, "Voronoi_volume_A3": 14.7, "from_the_nearest_W_site_A": 0.16, "Bader_charge_e": -0.71, "moment_muB": 0.0}, "over_the_lowest_form_eV": {"r²SCAN": 0.0}}], "lowest_form_over_the_lowest_state_of_Ni_here_eV": {"r²SCAN": 0.27, "PBEsol": 0.18, "RPBE": 0.18}}, {"defect": "Ni in place of W, with one W vacancy", "not_calculated": "The learned potential put this defect's forms, and any routes that it found, over 1 eV above another's."}, {"defect": "Ni as an interstitial, or on a site beside an interstitial W atom", "searched": {"PET-MAD": {"starts": 101, "forms": 22, "paths": 398}, "r²SCAN": {"forms": 2, "paths": 1}}, "forms": [{"form": "A", "Ni": {"height_A": 0.0, "neighbours_A": {"W": [2.27, 2.27, 2.62, 2.62, 2.62, 2.86, 2.86, 2.86, 2.86, 2.86, 2.86]}, "next_atom_beyond_those_A": 3.94, "Voronoi_volume_A3": 13.4, "from_the_nearest_W_site_A": 2.0, "Bader_charge_e": -0.7, "moment_muB": -0.0}, "over_the_lowest_form_eV": {"r²SCAN": 0.0}}, {"form": "B", "Ni": {"height_A": 0.01, "neighbours_A": {"W": [2.63, 2.63, 2.66, 2.93, 2.94, 3.0, 3.0, 3.08, 3.08, 3.12, 3.12, 3.19, 3.2]}, "next_atom_beyond_those_A": 3.77, "Voronoi_volume_A3": 17.9, "from_the_nearest_W_site_A": 0.34, "Bader_charge_e": -0.28, "moment_muB": -0.0}, "W_atom_farthest_off_a_site": {"height_A": 0.0, "neighbours_A": {"W": [2.37, 2.37]}, "next_atom_beyond_those_A": 2.66, "Voronoi_volume_A3": 14.6, "from_the_nearest_W_site_A": 2.01}, "Ni_to_that_A": 2.66, "host_atoms_well_off_their_sites": 1, "over_the_lowest_form_eV": {"r²SCAN": 2.74}}], "lowest_form_over_the_lowest_state_of_Ni_here_eV": {"r²SCAN": 0.0, "PBEsol": 0.0, "RPBE": 0.0}, "main_hops": [{"hop": 1, "between_forms": ["A", "B"], "atoms_that_move_A": [["Ni", 2.51], ["W", 2.31]], "Ni_at_the_top": {"height_A": 0.0, "neighbours_A": {"W": [2.57, 2.6, 2.6, 2.72, 2.72, 2.74, 2.74, 2.99, 2.99]}, "next_atom_beyond_those_A": 3.59, "Voronoi_volume_A3": 17.3, "Bader_charge_e": -0.39, "moment_muB": -0.0}, "top_over_its_two_ends_eV": {"r²SCAN": [2.74, 0.0]}, "top_over_the_lowest_form_eV": {"r²SCAN": 2.74}}], "lowest_route_along_[1-10]": {"hops_in_a_repeat": 2, "repeat_A": {"[1-10]": 2.24, "[11-2]": 3.88}, "highest_hop": 1, "migration_barrier_eV": {"r²SCAN": 2.74, "PBEsol": 2.64, "RPBE": 2.4}}, "lowest_route_along_[11-2]": {"hops_in_a_repeat": 2, "repeat_A": {"[1-10]": 2.24, "[11-2]": 3.88}, "highest_hop": 1, "migration_barrier_eV": {"r²SCAN": 2.74, "PBEsol": 2.64, "RPBE": 2.4}}}], "result": {"in the perfect crystal": {"carried_in_r²SCAN_by": "Ni in place of W, with one W vacancy", "activation_energy_eV": {"r²SCAN": 5.07, "PBEsol": 4.77, "RPBE": 4.53}}, "along [1-10]": {"carried_in_r²SCAN_by": "Ni as an interstitial, or on a site beside an interstitial W atom", "activation_energy_eV": {"r²SCAN": 2.74, "PBEsol": 2.64, "RPBE": 2.4}}, "along [11-2]": {"carried_in_r²SCAN_by": "Ni as an interstitial, or on a site beside an interstitial W atom", "activation_energy_eV": {"r²SCAN": 2.74, "PBEsol": 2.64, "RPBE": 2.4}}, "segregation_energy_eV_negative_if_bound": {"r²SCAN": -2.06, "PBEsol": -1.86, "RPBE": -1.69}, "easiest_top_over_the_lowest_state_in_the_perfect_crystal_eV": {"r²SCAN": 0.68, "PBEsol": 0.78, "RPBE": 0.71}, "easiest_direction_less_the_perfect_crystal_eV": {"r²SCAN": -2.33, "PBEsol": -2.13, "RPBE": -2.13}, "agreement": "The methods agree on the sign. In r²SCAN, PBEsol and RPBE the activation energy is lower along the boundary. They span 0.20 eV, or 9% of the largest.", "with_the_segregation_energy_counted": {"about": "That difference plus the segregation energy is the change in the activation energy of the flux of Ni, while it's dilute and in equilibrium with the perfect crystal. A strongly bound one soon fills its sites, and then gains less.", "easiest_direction_less_the_perfect_crystal_eV": {"r²SCAN": -4.39, "PBEsol": -3.99, "RPBE": -3.82}, "agreement": "The methods agree on the sign. In r²SCAN, PBEsol and RPBE that flux has a lower activation energy along the boundary. They span 0.57 eV, or 13% of the largest."}, "log10_rates": {"about": "The common logarithm of (kT/h) exp(−E/kT), per second, with that activation energy as E. The prefactor is assumed, and entropies and correlation are left out, so it may be off by a few powers of ten.", "at_100_C": {"easiest direction": {"r²SCAN": -24.1, "PBEsol": -22.8, "RPBE": -19.5, "spread": 4.6}, "perfect crystal": {"r²SCAN": -55.6, "PBEsol": -51.5, "RPBE": -48.3, "spread": 7.3}}, "at_400_C": {"easiest direction": {"r²SCAN": -7.4, "PBEsol": -6.6, "RPBE": -4.8, "spread": 2.6}, "perfect crystal": {"r²SCAN": -24.8, "PBEsol": -22.6, "RPBE": -20.8, "spread": 4.0}}}}, "structures": {"of": "Ni as an interstitial, or on a site beside an interstitial W atom, at the boundary, relaxed in r²SCAN", "cell_A": [[8.9633, 0.0, 0.0], [4.4816, 7.7624, 0.0], [0.0, 0.0, 28.1601]], "boundary_at_z_A": 14.08, "symbols": "W W W W W W W W W W W W W W W W W W W W W W W W W W W W W W W W W W W W W W W W W W W W W W W W W W W W W W W W W W W W W W W W W W W W W W W W W W W W W W W W W W W W W W W W W W W W W W W W W W W W W W W W W W W W W W W W W W W W W W W W Ni", "lowest_form_A": [[0.0, 0.0, 0.0], [4.48, 2.59, 1.24], [2.24, 1.29, 2.0], [2.24, 1.29, 26.16], [4.48, 2.59, 26.92], [2.24, 3.88, 0.0], [6.72, 6.47, 1.24], [4.48, 5.18, 2.0], [4.48, 5.18, 26.16], [6.72, 6.47, 26.92], [4.48, 0.0, 0.0], [8.96, 2.59, 1.24], [6.72, 1.29, 2.0], [6.72, 1.29, 26.16], [8.96, 2.59, 26.92], [6.72, 3.88, 0.0], [11.2, 6.47, 1.24], [8.96, 5.18, 2.0], [8.96, 5.18, 26.16], [11.2, 6.47, 26.92], [0.0, -0.0, 2.89], [4.48, 2.59, 3.84], [2.24, 1.29, 4.73], [0.0, -0.0, 5.63], [4.48, 2.58, 6.55], [2.24, 1.29, 7.46], [0.0, -0.0, 8.39], [4.48, 2.58, 9.23], [2.23, 1.28, 10.18], [0.0, -0.0, 11.16], [4.48, 2.58, 11.81], [2.26, 1.3, 12.82], [0.0, -0.01, 14.08], [2.26, 1.3, 15.34], [4.48, 2.58, 16.35], [0.0, -0.0, 17.0], [2.23, 1.28, 17.98], [4.48, 2.58, 18.93], [0.0, -0.0, 19.77], [2.24, 1.29, 20.7], [4.48, 2.58, 21.61], [0.0, -0.0, 22.53], [2.24, 1.29, 23.43], [4.48, 2.59, 24.32], [0.0, -0.0, 25.27], [2.24, 3.88, 2.89], [6.72, 6.47, 3.85], [4.48, 5.18, 4.73], [2.24, 3.88, 5.63], [6.72, 6.46, 6.56], [4.48, 5.18, 7.46], [2.24, 3.88, 8.38], [6.72, 6.47, 9.3], [4.48, 5.19, 10.18], [2.23, 3.88, 11.12], [6.72, 6.46, 12.06], [4.48, 5.15, 12.82], [2.21, 3.89, 14.08], [4.48, 5.15, 15.34], [6.72, 6.46, 16.1], [2.23, 3.88, 17.04], [4.48, 5.19, 17.98], [6.72, 6.47, 18.86], [2.23, 3.88, 19.78], [4.48, 5.18, 20.7], [6.72, 6.47, 21.6], [2.24, 3.88, 22.53], [4.48, 5.18, 23.43], [6.72, 6.47, 24.31], [2.24, 3.88, 25.27], [4.48, -0.0, 2.89], [8.96, 2.59, 3.85], [6.72, 1.29, 4.73], [4.48, -0.0, 5.63], [8.96, 2.59, 6.56], [6.73, 1.29, 7.46], [4.48, -0.01, 8.38], [8.96, 2.58, 9.3], [6.74, 1.28, 10.18], [4.48, -0.02, 11.12], [8.96, 2.58, 12.06], [6.71, 1.3, 12.82], [4.48, -0.04, 14.08], [6.71, 1.3, 15.34], [8.96, 2.58, 16.1], [4.48, -0.02, 17.04], [6.74, 1.28, 17.98], [8.96, 2.58, 18.86], [4.48, -0.01, 19.78], [6.73, 1.29, 20.7], [8.96, 2.59, 21.6], [4.48, -0.0, 22.53], [6.72, 1.29, 23.43], [8.96, 2.59, 24.31], [4.48, -0.0, 25.27], [6.72, 3.88, 2.89], [11.2, 6.47, 3.85], [8.96, 5.17, 4.73], [6.72, 3.88, 5.63], [11.2, 6.47, 6.56], [8.96, 5.17, 7.47], [6.73, 3.88, 8.38], [11.21, 6.47, 9.3], [8.96, 5.17, 10.19], [6.73, 3.88, 11.12], [11.2, 6.46, 12.06], [8.96, 5.17, 12.83], [6.75, 3.89, 14.08], [8.96, 5.17, 15.33], [11.2, 6.46, 16.1], [6.73, 3.88, 17.04], [8.96, 5.17, 17.97], [11.2, 6.47, 18.86], [6.73, 3.88, 19.78], [8.96, 5.17, 20.7], [11.2, 6.46, 21.6], [6.72, 3.88, 22.53], [8.96, 5.17, 23.43], [11.2, 6.47, 24.31], [6.72, 3.88, 25.27], [4.48, 2.58, 14.08]], "top_of_the_easiest_route_A": [[0.0, 0.0, 0.0], [4.48, 2.59, 1.24], [2.24, 1.29, 2.0], [2.24, 1.29, 26.16], [4.48, 2.59, 26.92], [2.24, 3.88, 0.0], [6.72, 6.47, 1.24], [4.48, 5.18, 2.0], [4.48, 5.18, 26.16], [6.72, 6.47, 26.92], [4.48, 0.0, 0.0], [8.96, 2.59, 1.24], [6.72, 1.29, 2.0], [6.72, 1.29, 26.16], [8.96, 2.59, 26.92], [6.72, 3.88, 0.0], [11.2, 6.47, 1.24], [8.96, 5.18, 2.0], [8.96, 5.18, 26.16], [11.2, 6.47, 26.92], [0.0, 0.0, 2.89], [4.48, 2.58, 3.85], [2.24, 1.29, 4.72], [-0.0, -0.0, 5.63], [4.48, 2.58, 6.56], [2.24, 1.3, 7.46], [-0.01, 0.0, 8.37], [4.48, 2.57, 9.3], [2.25, 1.3, 10.17], [-0.02, 0.02, 11.1], [4.5, 2.6, 12.07], [2.23, 1.36, 12.8], [0.06, 0.0, 14.08], [2.23, 1.36, 15.36], [4.5, 2.6, 16.09], [-0.02, 0.02, 17.06], [2.25, 1.3, 17.99], [4.48, 2.57, 18.86], [-0.01, 0.0, 19.79], [2.24, 1.3, 20.7], [4.48, 2.58, 21.6], [-0.0, -0.0, 22.53], [2.24, 1.29, 23.44], [4.48, 2.58, 24.31], [-0.0, 0.0, 25.27], [2.24, 3.88, 2.88], [6.72, 6.47, 3.84], [4.48, 5.17, 4.72], [2.24, 3.88, 5.63], [6.72, 6.47, 6.54], [4.47, 5.17, 7.46], [2.24, 3.88, 8.38], [6.73, 6.47, 9.21], [4.46, 5.16, 10.17], [2.28, 3.89, 11.14], [6.69, 6.43, 11.76], [4.55, 5.2, 12.82], [2.33, 3.94, 14.08], [4.54, 5.2, 15.34], [6.68, 6.44, 16.4], [2.27, 3.89, 17.02], [4.46, 5.16, 17.99], [6.72, 6.47, 18.95], [2.24, 3.88, 19.78], [4.47, 5.17, 20.7], [6.72, 6.47, 21.62], [2.24, 3.88, 22.53], [4.48, 5.17, 23.44], [6.72, 6.47, 24.32], [2.24, 3.88, 25.28], [4.48, -0.0, 2.89], [8.96, 2.59, 3.85], [6.72, 1.29, 4.73], [4.48, -0.0, 5.63], [8.96, 2.58, 6.56], [6.73, 1.29, 7.46], [4.49, 0.0, 8.38], [8.97, 2.59, 9.29], [6.72, 1.29, 10.19], [4.5, -0.0, 11.19], [8.97, 2.59, 12.05], [6.78, 1.31, 12.82], [2.74, -1.04, 14.08], [6.78, 1.31, 15.34], [8.97, 2.59, 16.11], [4.5, -0.0, 16.97], [6.72, 1.29, 17.97], [8.97, 2.59, 18.87], [4.49, 0.0, 19.78], [6.72, 1.29, 20.7], [8.96, 2.58, 21.6], [4.48, -0.0, 22.53], [6.72, 1.29, 23.43], [8.96, 2.59, 24.31], [4.48, 0.0, 25.27], [6.72, 3.88, 2.88], [11.2, 6.47, 3.85], [8.97, 5.17, 4.72], [6.72, 3.88, 5.63], [11.2, 6.47, 6.56], [8.97, 5.17, 7.46], [6.72, 3.87, 8.37], [11.2, 6.47, 9.3], [8.98, 5.17, 10.17], [6.73, 3.84, 11.1], [11.23, 6.47, 12.09], [9.02, 5.1, 12.8], [6.74, 3.89, 14.08], [9.02, 5.1, 15.36], [11.23, 6.47, 16.07], [6.73, 3.84, 17.06], [8.98, 5.17, 17.99], [11.19, 6.47, 18.86], [6.72, 3.87, 19.79], [8.97, 5.17, 20.7], [11.2, 6.47, 21.6], [6.72, 3.88, 22.53], [8.97, 5.17, 23.44], [11.2, 6.47, 24.31], [6.72, 3.88, 25.27], [4.57, 0.76, 14.08]]}, "run_times": ["search for forms and paths on the learned potential PET-MAD, 15 runs (120 to 129 atoms): 2 to 1,121 s each on 8 vCPUs (AMD EPYC, Intel Xeon).", "search for forms and paths on the learned potential PET-MAD, 2 runs (119 to 121 atoms): 897 to 1,260 s each on 16 vCPUs (Intel Xeon).", "r²SCAN relaxations of forms, paths and saddles in the DFT code, 12 runs (120 to 129 atoms): 307 to 1,644 s each on 16 vCPUs (AMD EPYC, Intel Xeon).", "r²SCAN single point, with a search for lower electronic states, in the DFT code, 8 runs (120 to 129 atoms): 23 to 47 s each on one H200.", "PBEsol stresses of the perfect crystal, for its lattice, in the DFT code (1 atoms): 4 s on 16 vCPUs (AMD EPYC).", "PBEsol single point, with a search for lower electronic states, in the DFT code, 8 runs (120 to 129 atoms): 16 to 31 s each on one H200.", "RPBE stresses of the perfect crystal, for its lattice, in the DFT code (1 atoms): 5 s on 16 vCPUs (AMD EPYC).", "RPBE single point, with a search for lower electronic states, in the DFT code, 9 runs (120 to 129 atoms): 15 to 28 s each on one H200.", "r²SCAN single point, with a search for lower electronic states, in the DFT code, 3 runs (121 to 128 atoms): 315 to 933 s each on 16 vCPUs (AMD EPYC).", "r²SCAN relaxations of forms, paths and saddles in the DFT code, in which at least one calculation stopped for want of memory, 8 runs: 299 to 790 s each on 8 vCPUs (AMD EPYC).", "PBEsol single point, with a search for lower electronic states, in the DFT code (128 atoms): 23 s on one H100.", "r²SCAN single point, with a search for lower electronic states, in the DFT code, 2 runs (127 atoms): 33 to 34 s each on one H100.", "PBEsol single point, with a search for lower electronic states, in the DFT code (128 atoms): 95 s on 16 vCPUs (AMD EPYC).", "RPBE single point, with a search for lower electronic states, in the DFT code (128 atoms): 134 s on 16 vCPUs (AMD EPYC)."]}